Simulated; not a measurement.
{"formula": "Fe2VTe4", "space_group": "C2/m", "property": "magnetic ground state among collinear orders", "method": {"name": "r²SCAN", "program": "dft", "known_error": "On metals of V to Ni other than oxides and halides in our tests, it told rightly whether a magnet has a net moment or is an antiferromagnet in 82 of 96, made strong magnets' net moments 14% too large on average, and gave moments to 13 of 22 that have no magnetic order. Its competing phases and elements may have used any of our builds. Put on one zero, their energies agreed within 0.13 meV per atom in nine of ten, but about one magnetic run in fifty ended in another state."}, "notes": ["The moments are spins alone, and a site's is that within a sphere whose radius is about 0.4 of its atom's shortest bond.", "A label such as Te1 counts that element's sites, in the structure's order.", "The values with spin–orbit coupling rest on a further run, with no atom moved and the spins started along c. All the others leave it out.", "Plain r²SCAN's moments in the antiferromagnetic metals that we tested were about right where the measured ones are large, but 1 to 2 μB too high where those are about 2 μB or less. Plain r²SCAN also gives moments, small or large, to many metals that have no magnetic order."], "caution": "Some of these results are doubtful; see the notes after them.", "structure": {"cell": {"a": 16.49, "b": 3.707, "c": 7.823, "beta": 130.48}, "sites": [["Fe", "4i", 0.2278, 0, 0.3306], ["V", "2a", 0, 0, 0], ["Te", "4i", 0.1194, 0, 0.47], ["Te", "4i", 0.3755, 0, 0.0069]], "relaxed_in": "r²SCAN", "starting_structure": "a guess, made by putting other elements into a known structure and scaling its cell"}, "values": {"magnetic_order": "antiferromagnetic", "kind_of_order_is_decided_in_this_method": true, "net_moment_μB_per_formula_unit": 0.0, "site_moments_μB": {"Fe": [3.1, -3.1], "V": [2.15, -2.15], "Te1": [0.05, -0.05]}, "with_spin_orbit": {"sizes_of_spin_moments_μB": {"Fe": 3.09, "V": 2.15}}, "without_it_on_the_same_k_points": {"sizes_of_spin_moments_μB": {"Fe": 3.09, "V": 2.15}}, "list_of_orders": [{"order": "spins opposed in all of the Fe–V pairs at 2.75 Å, all of the Fe–Fe pairs at 3.16 Å and none at 5.80 Å", "energy_meV_per_magnetic_atom": -115}, {"order": "spins opposed in all of the Fe–V pairs at 2.75 Å, all of the Fe–Fe pairs at 3.16 Å and all at 5.80 Å", "energy_meV_per_magnetic_atom": -114}, {"order": "the ground state's order (spins opposed in all of the Fe–V pairs at 2.75 Å, half of the Fe–Fe pairs at 3.16 Å and half at 5.80 Å)", "energy_meV_per_magnetic_atom": -101}, {"order": "Fe opposed to V (spins opposed in all of the Fe–V pairs at 2.75 Å, none of the Fe–Fe pairs at 3.16 Å and none at 5.80 Å)", "energy_meV_per_magnetic_atom": -43}, {"order": "parallel spins", "energy_meV_per_magnetic_atom": 0}]}, "ground_state": {"method": "r²SCAN", "program": "dft", "energy_above_hull_meV_per_atom": 70}, "notes_on_the_results": {"notes": ["By their coarse meshes of k-points, the list's energies can be several meV off.", "The crystal's relaxation moved far from the starting structure.", "Spins are opposed in all of the Fe–V pairs at 2.86 Å and in half of the Fe–Fe pairs at 2.91 Å.", "This is the lowest state found from 28 collinear starts. The list's distances and energies, per Fe or V atom, are from rougher runs with fewer k-points, on one structure from earlier in the search, far from the final one. With the two compared states relaxed and with the full k-points, this state lies 22 meV per Fe or V atom below parallel spins. The order that is lowest in the list ends 12.5 meV per Fe or V atom above this one. The list leaves out further states, from −82 up.", "In its magnetic order, a distortion strains the crystal by up to 0.2% and shifts atoms by up to 0.09 Å, which is averaged out in the structure that is given. Before that averaging, Fe has 5 Te at 2.63 to 2.79 Å."]}}